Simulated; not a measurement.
{"property": "local vibrational modes of a defect", "host": "4H-SiC", "formula": "SiC", "defect": "B on a site of C paired with O on a site of C", "symbol": "B_C–O_C", "charge": "+1", "space_group_of_the_host": "P6_3mc", "series": ["Local modes of B on a site of C paired with another defect, in 4H-SiC", "Local modes of B_C–O_C in 4H-SiC, by charge", "Local modes of B_C–O_C(+1) across hosts"], "method": "Every value is calculated by DFT, and not measured, in the plane-wave PAW program VASP 6.6.1, and is in the meta-GGA r²SCAN unless it's under another method's name. The cell has 96 sites, on the lattice of r²SCAN in our DFT code, with one mean-value k-point, a cutoff of 500 eV and the PAW files B_GW, C_GW_new, O_GW_new and Si. Its charge has a uniform background, and its forces no correction for that. Each run began with a rough one in PBEsol, from neutral atoms, whose mismatch in charge can set off a BRMIX warning there. The form and spin that it starts from were the lowest at this charge in HSE06, in a search of many sites, shapes and spins in our DFT code, on an earlier build, in which this charge is stable for some Fermi levels. That leaves out states whose carrier spreads into the host's bands. Such a search misses a lower form in about 4% of cases. r²SCAN relaxed that start, and moved each light atom (B#1 and O#2) by ±0.02 Å along three axes. The other force constants began as the perfect supercell's in r²SCAN, with guessed springs for new bonds. Those that a local mode needs were then calculated, by further moves along it, until at least 95% of it lay along calculated moves. That analysis is by our own code. To compare methods, the screened hybrid HSE06 and the GGAs PBEsol and RPBE were each set to relax the defect in that cell, and to move it there along the highest of those modes, up to three (only the highest of a degenerate set), allowing for a small change in their shape. All keep that one lattice. Each method's own would change its values. There is no dispersion term, spin–orbit coupling, temperature or zero-point expansion of the lattice.", "lab_check": "For modes of heavier atoms, r²SCAN passed a check against 45 measured lines in semiconductors, with none in an oxide. It found no mode for one. Its harmonic values of the rest were 2.0% off on average and 9% at worst, and its changes between defects in one host were 8% off, with the right sign in 269 of the 270 that were over 3%. HSE06 was about 2% off, and PBEsol and RPBE 3 to 4% too low. Over both H and heavier atoms, 45 isotope shifts were 4.6% off. Most of the measured lines were read in abstracts, reviews and tables, and no mode in a gap of the host's bands was among them.", "known_error": "In 95 defects in oxides, nitrides and other crystals with wide gaps, a cell of about twice this size changed local modes by 0.5% on average and 2.6% at most, but for one that relaxed otherwise. A 2×2×2 k-mesh changed those of about 120 defects by 0.2% on average and 3% at most. Harder PAW files at 950 eV changed 115 defects' modes by 0.5% on average and 7% at most. Moving every atom changed three defects' by at most 0.2%. A mode near a band's edge can count as local in one cell and not in another, and one can be missed if it's weakly localised, above all in a gap, or if it lies mostly on a displaced neighbour. Under 1,000 cm⁻¹ HSE06's values, which come from its forces, are now and then rough. ", "definitions": "A local mode here lies outside the perfect crystal's phonon bands (over 1% above their top, or in a gap and 2.5% clear of them), and has at least 30% of its kinetic energy on the light atoms and their neighbours. The defect's other atoms may have modes of their own, which are given apart, and only where they were calculated and lie over 2% above the bands. The point group is that of the atoms within about 3 Å of the defect, to 0.05 Å. Modes that it makes degenerate are given as one, at their mean, since the cell's shape and its k-points can split them, and can lower the point group too. Wavenumbers are harmonic unless they're called anharmonic, and are for each element's commonest isotope. Whether a mode shows in infrared absorption or Raman scattering isn't calculated. A light atom's force constants and own wavenumbers are with every other atom held, along its three principal axes, and aren't lines of a spectrum. Its quartiles are those of the wavenumbers among which its kinetic energy along that axis is shared once all atoms move. Inside the host's bands these are rough, since they rest mostly on the perfect crystal's force constants, and are no sharp lines. A small v is a vacancy.", "structure_in_r²SCAN": {"shape": "One B lies on a 4-fold site of C, with 4 Si at 1.85 to 1.95 Å. One O lies on a 4-fold site of C, with 4 Si at 1.90 to 2.31 Å. Those two atoms are 3.22 Å apart.", "point_group": "Cs", "atoms_Å": {"B#1": "0.000 0.000 0.000", "O#2": "0.001 1.831 2.651", "Si#3": "0.002 1.816 0.344", "Si#4": "1.598 2.724 3.158", "Si#5": "-1.597 2.725 3.159", "Si#6": "-1.578 -0.888 0.596", "Si#7": "1.579 -0.888 0.597", "Si#8": "0.000 0.033 -1.951", "Si#9": "0.001 -0.068 3.134"}, "largest_force_left_eV/Å": 0.009}, "electrons_in_r²SCAN": {"net_spin_μB": 0, "least_gap_within_one_spin_at_the_k_point_eV": 2.54, "energies_of_other_net_spins_above_it_unrelaxed_eV": {"2 μB": 2.52}}, "top_of_the_host's_phonon_bands_in_r²SCAN": "956 cm⁻¹, from the force constants of a perfect cell of 160 sites. Those lack the long-range field of the longest longitudinal optical waves, which may lie higher, or in a gap. Without that field a gap among the optical bands can also close, and a mode in it then isn't listed.", "local_modes": [{"r²SCAN_wavenumber_cm⁻¹": 983, "degeneracy": 1, "lies": "3% above the host's phonon bands, but so near them that the longest longitudinal optical waves, which the cell lacks, may reach it", "motion": "It mainly stretches Si#3–B#1.", "shares_of_its_kinetic_energy": {"B#1": 0.66, "Si#3": 0.13}, "moves_for_a_longest_of_1": {"B#1": "-0.01 -0.99 0.12", "Si#3": "0.00 0.28 0.02", "Si#6": "0.06 0.07 -0.03", "Si#7": "-0.06 0.07 -0.03"}, "changes_of_bonds_with_those_moves": {"B#1–Si#3": 1.23, "B#1–Si#6": -0.6, "B#1–Si#7": -0.57, "B#1–Si#8": 0.16}, "direction_of_B#1's_move": "83° from the c axis", "isotopes_in_r²SCAN": [{"change": "¹⁰B in place of ¹¹B at B#1", "wavenumber_cm⁻¹": 1016, "shift_cm⁻¹": 33.5}, {"change": "³⁰Si in place of ²⁸Si at Si#3", "wavenumber_cm⁻¹": 978, "shift_cm⁻¹": -4.2}], "by_method_cm⁻¹": {"r²SCAN": 983, "HSE06": 986, "PBEsol": 959, "RPBE": 967}, "methods'_range_as_%_of_their_mean": 2.7}], "light_atoms_in_r²SCAN": [{"atom": "B#1", "neighbours_Å": {"Si#3": 1.848, "Si#6": 1.907, "Si#7": 1.907, "Si#8": 1.952}, "principal_axes": [{"axis": "-0.02 -0.99 0.16", "force_constant_eV/Å²": 31.7, "own_wavenumber_cm⁻¹": 885, "quartiles_cm⁻¹": [900, 980, 980]}, {"axis": "-1.00 0.02 -0.02", "force_constant_eV/Å²": 27.7, "own_wavenumber_cm⁻¹": 828, "quartiles_cm⁻¹": [820, 880, 940]}, {"axis": "-0.01 0.16 0.99", "force_constant_eV/Å²": 21.2, "own_wavenumber_cm⁻¹": 723, "quartiles_cm⁻¹": [740, 760, 800]}]}, {"atom": "O#2", "neighbours_Å": {"Si#4": 1.899, "Si#5": 1.9, "Si#9": 1.96, "Si#3": 2.307}, "principal_axes": [{"axis": "-1.00 -0.03 -0.01", "force_constant_eV/Å²": 11.5, "own_wavenumber_cm⁻¹": 442, "quartiles_cm⁻¹": [390, 420, 450]}, {"axis": "-0.03 0.95 0.31", "force_constant_eV/Å²": 10.1, "own_wavenumber_cm⁻¹": 415, "quartiles_cm⁻¹": [350, 390, 450]}, {"axis": "0.00 -0.31 0.95", "force_constant_eV/Å²": 7.74, "own_wavenumber_cm⁻¹": 363, "quartiles_cm⁻¹": [250, 340, 420]}]}], "bonds_by_method_Å": {"mean from B#1 to Si#3, Si#6 and Si#7": {"r²SCAN": 1.887, "HSE06": 1.889, "PBEsol": 1.891, "RPBE": 1.889}, "mean from O#2 to Si#4, Si#5 and Si#9": {"r²SCAN": 1.92, "HSE06": 1.916, "PBEsol": 1.935, "RPBE": 1.94}}, "host_crystal": {"primitive_cell_Å": ["3.0779 0.0000 0.0000", "-1.5390 2.6655 0.0000", "0.0000 0.0000 10.0772"], "supercell_matrices": {"96 sites": [[4, 2, 0], [-2, 2, 0], [1, 2, 1]]}}, "run_times": ["r²SCAN relaxation, force constants and local modes, in VASP, in the small cell (96 atoms): 1,290 s on 16 vCPUs (AMD EPYC).", "HSE06 relaxation and displacements, in VASP, in the small cell (96 atoms): 672 s on 32 vCPUs (Intel Xeon).", "PBEsol relaxation and displacements, in VASP, in the small cell (96 atoms): 409 s on 16 vCPUs (AMD EPYC).", "RPBE relaxation and displacements, in VASP, in the small cell (96 atoms): 296 s on 16 vCPUs (Intel Xeon).", "r²SCAN single point at another spin, in VASP, in the small cell (96 atoms): 204 s on 16 vCPUs (Intel Xeon)."]}